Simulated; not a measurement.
{"material": "Fd-3m La₂Zr₂O₇(110) on R-3c PrAlO₃(10-14)", "family": "junctions of semiconductors and insulators", "design": {"substrate": "PrAlO3", "film": "La2Zr2O7", "fit": 1}, "method": "One abrupt interface between two stoichiometric slabs in vacuum, at 0 K, with the film strained to the substrate. Indices are on the axes of each space group's standard setting. Each crystal was relaxed beforehand in r²SCAN+rVV10 in VASP. The learned potential PET-MAD ranked its faces and endings, and with D3 chose the arrangement, and but for magnetic metals and some other magnets set the film's thinning and inner displacements and each slab's far face, which DFT holds as they are. r²SCAN+rVV10 in our DFT code (PAW, 480 eV, dipole correction) relaxed up to 6 Å on each side of the interface, and the same atoms of each slab alone, for up to three pairs of endings. The values are those of the pair with the highest work of separation less the cost of its two cuts, which is the potential's less what the bare slabs gain in DFT. Band edges are those of the unstrained bulk crystals in HSE06, plus any spin–orbit shift from r²SCAN in VASP, lined up by the atoms' potentials in each slab's middle, and followed to the interface along any field there.", "check_against_measurements": {"summary": "The valence offsets were compared with published measurements on 103 pairs, whatever face was measured, and the conduction offsets on 40, many of them derived from measured gaps. They were 0.91 and 0.93 eV off (root mean square). Half of the valence offsets were within 0.38 eV, but 19 missed by over 1 eV, and the worst by 3.9 eV. Sorted afterwards, those with a face that is said to be made neutral by a partly filled plane, or with a warning of a field, did no better than predicting no change, and those with a gap of over 6 eV were about 1.2 eV off. The work and the dipole are unchecked. About a fifth of the library was added after this comparison: most of its magnets, ordered alloys and semimetals, every crystal of over 24 atoms, and those with Pr, Nd or a noble gas.", "properties": {"valence offset": {"bar": "missed, with a mean error in a change of 0.92 eV, against a bar of 0.35 and 1.76 for predicting no change", "least_change_taken_as_resolved": "0.95 eV"}, "conduction offset": {"bar": "missed, with a mean error in a change of 0.70 eV, against a bar of 0.35 and 1.42 for predicting no change", "least_change_taken_as_resolved": "0.95 eV"}}}, "known_limit": "Our DFT code often warns that a k-mesh, which is shifted off Γ, lacks the crystal's symmetry. For 107 bulk crystals with that warning, the HSE06 gaps were within 0.1 eV of VASP's. Its effect on the slabs is untested.", "warnings": ["The 4f electrons of Pr are held in the core, as for a trivalent atom, by pslibrary's PAW files with an added f projector that was set by agreement with VASP.", "In real PrAlO₃, 4f levels can lie inside this gap, which may then be narrower by over 1 eV, with a higher valence edge, and neither code has them.", "Nothing tests how far the two crystals would react in time, or whether this interface could be grown. Other faces, endings or oxygen contents can give very different values."], "caution": "Some of these results are doubtful; see the notes after them.", "substrate": {"formula": "PrAlO3", "space_group": "R-3c", "lattice_lengths_A": [5.335, 5.335, 12.949], "face": "(10-14)", "cells_in_the_ending": 1, "outer_planes_before_relaxing": "O₂, Pr₂Al₂O₂ at 1.2 Å, O₄ at 2.5 Å (the cut goes through a plane of O₄, and leaves it partly filled, with O₂)", "on_the_relaxed_bare_face": "each element's outermost atom lies at a depth of 0.0 Å for O, 1.0 Å for Pr and 1.1 Å for Al", "hse06_gap_eV": 5.44, "r2scan_rvv10_gap_without_spin_orbit_coupling_eV": 4.48, "spin_orbit_coupling_included": true, "bare_ionisation_energy_eV": 7.89, "bare_electron_affinity_eV": 2.45}, "film": {"formula": "La2Zr2O7", "space_group": "Fd-3m", "lattice_lengths_A": [10.784, 10.784, 10.784], "face": "(110)", "cells_in_the_ending": 1, "outer_planes_before_relaxing": "O₂, LaZr at 0.3 Å, O₂ at 0.7 Å, La₂Zr₂O₆ at 2.2 Å (the cut goes through a plane of O₄, and leaves it partly filled, with O₂)", "on_the_relaxed_bare_face": "each element's outermost atom lies at a depth of 0.0 Å for O, 0.2 Å for La and 0.3 Å for Zr", "note": "The lattice lengths are the unstrained crystal's, and the bare levels the strained film's.", "hse06_gap_eV": 5.55, "r2scan_rvv10_gap_without_spin_orbit_coupling_eV": 4.49, "spin_orbit_coupling_included": true, "bare_ionisation_energy_eV": 6.64, "bare_electron_affinity_eV": 1.1}, "fit": "1 cell of La₂Zr₂O₇(110) on 2 of PrAlO₃(10-14), with [1-10] along [20-2-1], in 80.3 Å² and 250 atoms; the film is strained by −1.1% and −1.4% in the plane and +1.1% along its normal", "values": {"valence_offset_eV": 0.53, "conduction_offset_eV": 0.64, "work_of_separation_J_per_m2": 0.87, "shortest_distance_across_A": 2.07, "interface_dipole_eV": -0.72, "alignment": "staggered (type II), with the lower conduction edge in PrAlO₃ and the higher valence edge in La₂Zr₂O₇"}, "standard_errors": {}, "definitions": {"valence_offset_eV": "The film's valence edge less the substrate's.", "conduction_offset_eV": "The film's conduction edge less the substrate's.", "work_of_separation_J_per_m2": "The energy to part the interface into two relaxed slabs, with the film still strained.", "shortest_distance_across_A": "The shortest distance between an atom of the substrate and one of the film.", "interface_dipole_eV": "How far joining raises the film's levels against the substrate's, from where a common vacuum level puts them."}, "search": ["the learned potential PET-MAD, with D3's dispersion, relaxed 32 placings, and has a work of separation of 0.94 J/m² for this one", "PrAlO₃ ends, before relaxing and in one cell of its face, in O₂, Pr₂Al₂O₂ at 1.2 Å, O₄ at 2.5 Å (the cut goes through a plane of O₄, and leaves it partly filled, with O₂)", "La₂Zr₂O₇ ends, before relaxing and in one cell of its face, in O₂, LaZr at 0.3 Å, O₂ at 0.7 Å, La₂Zr₂O₆ at 2.2 Å (the cut goes through a plane of O₄, and leaves it partly filled, with O₂)", "the potential has no spin, and was given La in place of Pr"], "other_endings": [], "bonding": "shortest distance across 2.07 Å (Zr–O, the film's atom first); contacts within 1.17 times their covalent radii and 0.7 Å of both atoms' shortest: Zr–O 1.2 per nm² at 2.07 Å, O–Pr 2.5 per nm² at 2.44–2.45 Å, La–O 1.2 per nm² at 2.63 Å, La–Al 1.2 per nm² at 3.24 Å", "structure": {"cell_A": [[0.0, 7.522, 0.0], [-10.669, 0.0, 0.0], [0.0, 0.0, 53.76]], "symbols": "O O Pr Pr Al Al O O O O O O Pr Pr Al Al O O O O O O Pr Pr Al Al O O O O O O Pr Pr Al Al O O O O O O Pr Pr Al Al O O O O O O Pr Pr Al Al O O O O O O Pr Pr Al Al O O O O O O Pr Pr Al Al O O O O O O Pr Pr Al Al O O O O O O Pr Pr Al Al O O O O O O Pr Pr Al Al O O O O O O Pr Pr Al Al O O O O O O Pr Pr Al Al O O O O O O Pr Pr Al Al O O O O O O La Zr O O La La Zr Zr O O O O O O O O O O La La Zr Zr O O O O La La Zr Zr O O O O O O O O O O La La Zr Zr O O O O La La Zr Zr O O O O O O O O O O La La Zr Zr O O O O La La Zr Zr O O O O O O O O O O La La Zr Zr O O O O La La Zr Zr O O O O O O O O La Zr O O", "substrate_atoms": 140, "positions_from_the_learned_potential_A": [[-3.66, 3.67, 7.21], [-1.68, 7.43, 7.21], [-2.68, 1.77, 8.17], [-2.66, 5.53, 8.17], [-5.55, 7.42, 8.31], [-5.12, 3.66, 8.3], [-5.29, 1.77, 8.18], [-0.04, 5.53, 8.18], [-1.43, 3.61, 9.32], [-3.9, 7.37, 9.33], [-1.19, 7.47, 9.82], [-4.14, 3.7, 9.81], [-5.35, 5.53, 10.92], [-5.33, 1.77, 10.92], [-2.66, 3.66, 10.91], [-2.67, 7.42, 10.91], [-2.57, 5.54, 10.9], [-2.76, 1.78, 10.9], [-4.12, 7.33, 12.12], [-1.21, 3.57, 12.12], [-3.87, 3.77, 12.4], [-1.46, 0.01, 12.4], [-2.67, 1.79, 13.59], [-2.67, 5.55, 13.59], [-5.33, 7.43, 13.59], [-5.33, 3.67, 13.59], [-5.11, 1.79, 13.59], [-0.22, 5.55, 13.59], [-1.44, 3.52, 14.8], [-3.89, 7.29, 14.8], [-1.22, 0.08, 15.02], [-4.11, 3.84, 15.02], [-5.33, 5.57, 16.24], [-5.33, 1.81, 16.24], [-2.67, 3.69, 16.24], [-2.67, 7.45, 16.24], [-2.45, 5.57, 16.24], [-2.89, 1.81, 16.24], [-4.11, 7.31, 17.46], [-1.22, 3.55, 17.46], [-3.89, 3.86, 17.67], [-1.44, 0.1, 17.67], [-2.67, 1.83, 18.89], [-2.67, 5.6, 18.89], [-5.33, 7.48, 18.89], [-5.33, 3.72, 18.89], [-5.11, 1.83, 18.89], [-0.22, 5.6, 18.89], [-1.46, 3.61, 20.08], [-3.87, 7.38, 20.07], [-1.2, 0.06, 20.38], [-4.12, 3.81, 20.36], [-5.37, 5.62, 21.49], [-5.33, 1.85, 21.49], [-2.64, 3.73, 21.57], [-2.66, 7.48, 21.57], [-2.55, 5.61, 21.58], [-2.75, 1.84, 21.59], [-4.14, 7.43, 22.62], [-1.15, 3.68, 22.66], [-3.81, 3.78, 23.14], [-1.5, 0.01, 23.24], [-2.7, 1.87, 24.35], [-2.7, 5.62, 24.36], [-5.18, 7.49, 24.02], [-0.21, 3.73, 24.19], [-5.24, 1.86, 24.14], [-0.08, 5.61, 24.32], [-1.71, 3.73, 25.26], [-3.93, 7.48, 25.36], [-9.0, 3.67, 7.21], [-7.01, 7.43, 7.21], [-8.01, 1.77, 8.17], [-7.99, 5.53, 8.17], [-0.21, 7.42, 8.31], [-10.46, 3.66, 8.3], [-10.63, 1.77, 8.18], [-5.37, 5.53, 8.18], [-6.77, 3.61, 9.32], [-9.24, 7.37, 9.33], [-6.53, 7.47, 9.82], [-9.48, 3.7, 9.81], [-0.01, 5.53, 10.92], [-10.66, 1.77, 10.92], [-8.0, 3.66, 10.91], [-8.01, 7.42, 10.91], [-7.9, 5.54, 10.9], [-8.1, 1.78, 10.9], [-9.46, 7.33, 12.12], [-6.55, 3.57, 12.12], [-9.21, 3.77, 12.4], [-6.8, 0.01, 12.4], [-8.0, 1.79, 13.59], [-8.0, 5.55, 13.59], [-10.67, 7.43, 13.59], [-10.67, 3.67, 13.59], [-10.45, 1.79, 13.59], [-5.56, 5.55, 13.59], [-6.78, 3.52, 14.8], [-9.23, 7.29, 14.8], [-6.56, 0.08, 15.02], [-9.45, 3.84, 15.02], [-10.67, 5.57, 16.24], [-10.67, 1.81, 16.24], [-8.0, 3.69, 16.24], [-8.0, 7.45, 16.24], [-7.78, 5.57, 16.24], [-8.22, 1.81, 16.24], [-9.45, 7.31, 17.46], [-6.56, 3.55, 17.46], [-9.23, 3.86, 17.67], [-6.78, 0.1, 17.67], [-8.0, 1.83, 18.89], [-8.0, 5.6, 18.89], [-10.67, 7.48, 18.89], [-10.67, 3.72, 18.89], [-10.45, 1.83, 18.89], [-5.56, 5.6, 18.89], [-6.8, 3.62, 20.07], [-9.22, 7.38, 20.1], [-6.55, 0.05, 20.38], [-9.47, 3.81, 20.4], [-10.66, 5.62, 21.57], [-10.64, 1.86, 21.56], [-8.01, 3.72, 21.61], [-8.02, 7.49, 21.62], [-7.92, 5.61, 21.57], [-8.11, 1.85, 21.56], [-9.52, 7.45, 22.69], [-6.49, 3.68, 22.6], [-9.17, 3.76, 23.29], [-6.85, 0.01, 23.22], [-8.03, 1.83, 24.56], [-8.01, 5.63, 24.55], [-10.51, 7.49, 24.19], [-5.43, 3.73, 23.99], [-0.0, 1.86, 24.34], [-5.35, 5.62, 24.16], [-6.68, 3.71, 25.24], [-9.12, 7.48, 25.35], [-7.35, 2.01, 46.55], [-7.36, 5.41, 46.55], [-5.85, 7.48, 46.34], [-6.25, 3.71, 46.21], [-4.72, 5.18, 45.97], [-4.72, 2.24, 45.97], [-8.72, 5.62, 44.54], [-8.72, 1.8, 44.53], [-3.48, 5.49, 44.39], [-3.47, 1.93, 44.39], [-7.07, 7.47, 44.49], [-9.91, 3.71, 44.4], [-2.51, 3.71, 44.51], [-3.78, 7.47, 44.84], [-6.92, 3.71, 44.37], [-10.26, 7.47, 44.45], [-4.74, 5.31, 42.87], [-2.03, 5.9, 42.93], [-2.04, 1.52, 42.91], [-4.73, 2.11, 42.86], [-0.68, 3.72, 42.65], [-6.19, 7.47, 42.41], [-6.1, 3.71, 42.46], [-0.65, 7.47, 42.65], [-7.36, 2.14, 42.17], [-10.03, 1.5, 42.16], [-10.03, 5.93, 42.16], [-7.36, 5.29, 42.17], [-3.38, 1.83, 40.61], [-3.37, 5.59, 40.61], [-8.71, 1.83, 40.61], [-8.71, 5.59, 40.61], [-2.02, 3.71, 40.61], [-4.73, 7.48, 40.61], [-7.82, 7.48, 40.61], [-9.59, 3.71, 40.61], [-1.57, 7.46, 40.61], [-5.18, 3.72, 40.61], [-10.03, 1.51, 39.01], [-7.39, 2.16, 39.01], [-7.38, 5.28, 39.01], [-10.04, 5.91, 39.01], [-6.04, 7.47, 38.68], [-0.71, 3.71, 38.68], [-0.71, 7.47, 38.68], [-6.04, 3.71, 38.68], [-2.05, 5.91, 38.35], [-4.7, 5.27, 38.36], [-4.7, 2.15, 38.35], [-2.05, 1.51, 38.35], [-8.71, 5.59, 36.75], [-8.71, 1.83, 36.75], [-3.38, 5.59, 36.75], [-3.37, 1.83, 36.75], [-7.36, 7.47, 36.75], [-10.06, 3.71, 36.75], [-2.49, 3.71, 36.75], [-4.26, 7.47, 36.76], [-6.91, 3.7, 36.75], [-10.52, 7.48, 36.75], [-4.7, 5.27, 35.15], [-2.05, 5.92, 35.16], [-2.05, 1.52, 35.15], [-4.7, 2.15, 35.16], [-0.71, 3.71, 34.83], [-6.04, 7.47, 34.83], [-6.04, 3.71, 34.83], [-0.71, 7.47, 34.83], [-7.39, 2.15, 34.5], [-10.03, 1.51, 34.5], [-10.04, 5.91, 34.5], [-7.38, 5.27, 34.5], [-3.38, 1.83, 32.9], [-3.37, 5.59, 32.9], [-8.71, 1.83, 32.9], [-8.71, 5.59, 32.9], [-2.02, 3.71, 32.9], [-4.73, 7.48, 32.9], [-7.82, 7.48, 32.9], [-9.59, 3.71, 32.9], [-1.57, 7.46, 32.9], [-5.18, 3.72, 32.9], [-10.03, 1.5, 31.35], [-7.36, 2.15, 31.34], [-7.36, 5.28, 31.34], [-10.03, 5.93, 31.35], [-6.2, 7.47, 31.09], [-0.64, 3.71, 30.87], [-0.65, 7.47, 30.87], [-6.12, 3.71, 31.0], [-2.03, 5.89, 30.62], [-4.73, 5.31, 30.64], [-4.73, 2.12, 30.64], [-2.03, 1.53, 30.63], [-8.74, 5.65, 28.92], [-8.74, 1.78, 28.94], [-3.44, 5.48, 29.15], [-3.44, 1.94, 29.16], [-7.13, 7.47, 29.08], [-9.93, 3.71, 29.08], [-2.47, 3.71, 29.02], [-3.74, 7.47, 28.72], [-6.96, 3.71, 29.09], [-10.31, 7.47, 29.07], [-4.69, 5.16, 27.55], [-4.7, 2.27, 27.56], [-5.67, 7.47, 27.21], [-6.18, 3.71, 27.22], [-7.4, 1.89, 26.93], [-7.4, 5.54, 26.93]], "relaxed_positions_A": [[-3.66, 3.67, 7.21], [-1.68, 7.43, 7.21], [-2.68, 1.77, 8.17], [-2.66, 5.53, 8.17], [-5.55, 7.42, 8.31], [-5.12, 3.66, 8.3], [-5.29, 1.77, 8.18], [-0.04, 5.53, 8.18], [-1.43, 3.61, 9.32], [-3.9, 7.37, 9.33], [-1.19, 7.47, 9.82], [-4.14, 3.7, 9.81], [-5.35, 5.53, 10.92], [-5.33, 1.77, 10.92], [-2.66, 3.66, 10.91], [-2.67, 7.42, 10.91], [-2.57, 5.54, 10.9], [-2.76, 1.78, 10.9], [-4.12, 7.33, 12.12], [-1.21, 3.57, 12.12], [-3.87, 3.77, 12.4], [-1.46, 0.01, 12.4], [-2.67, 1.79, 13.59], [-2.67, 5.55, 13.59], [-5.33, 7.43, 13.59], [-5.33, 3.67, 13.59], [-5.11, 1.79, 13.59], [-0.22, 5.55, 13.59], [-1.44, 3.52, 14.8], [-3.89, 7.29, 14.8], [-1.22, 0.08, 15.02], [-4.11, 3.84, 15.02], [-5.33, 5.57, 16.24], [-5.33, 1.81, 16.24], [-2.67, 3.69, 16.24], [-2.67, 7.45, 16.24], [-2.45, 5.57, 16.24], [-2.89, 1.81, 16.24], [-4.11, 7.31, 17.46], [-1.22, 3.55, 17.46], [-3.89, 3.86, 17.67], [-1.44, 0.1, 17.67], [-2.67, 1.83, 18.89], [-2.67, 5.6, 18.89], [-5.33, 7.48, 18.89], [-5.33, 3.72, 18.89], [-5.11, 1.83, 18.89], [-0.22, 5.6, 18.89], [-1.49, 3.6, 20.05], [-3.83, 7.37, 20.04], [-1.17, 0.08, 20.4], [-4.14, 3.84, 20.38], [-5.38, 5.62, 21.49], [-5.32, 1.87, 21.49], [-2.64, 3.74, 21.55], [-2.66, 7.5, 21.55], [-2.52, 5.62, 21.57], [-2.79, 1.86, 21.58], [-4.18, 7.43, 22.56], [-1.12, 3.68, 22.61], [-3.79, 3.82, 23.13], [-1.53, 0.04, 23.22], [-2.7, 1.89, 24.29], [-2.69, 5.64, 24.3], [-5.17, 7.51, 24.0], [-0.21, 3.75, 24.16], [-5.21, 1.87, 24.09], [-0.1, 5.63, 24.24], [-1.7, 3.74, 25.23], [-3.88, 7.5, 25.3], [-9.0, 3.67, 7.21], [-7.01, 7.43, 7.21], [-8.01, 1.77, 8.17], [-7.99, 5.53, 8.17], [-0.21, 7.42, 8.31], [-10.46, 3.66, 8.3], [-10.63, 1.77, 8.18], [-5.37, 5.53, 8.18], [-6.77, 3.61, 9.32], [-9.24, 7.37, 9.33], [-6.53, 7.47, 9.82], [-9.48, 3.7, 9.81], [-0.01, 5.53, 10.92], [-10.66, 1.77, 10.92], [-8.0, 3.66, 10.91], [-8.01, 7.42, 10.91], [-7.9, 5.54, 10.9], [-8.1, 1.78, 10.9], [-9.46, 7.33, 12.12], [-6.55, 3.57, 12.12], [-9.21, 3.77, 12.4], [-6.8, 0.01, 12.4], [-8.0, 1.79, 13.59], [-8.0, 5.55, 13.59], [-10.67, 7.43, 13.59], [-10.67, 3.67, 13.59], [-10.45, 1.79, 13.59], [-5.56, 5.55, 13.59], [-6.78, 3.52, 14.8], [-9.23, 7.29, 14.8], [-6.56, 0.08, 15.02], [-9.45, 3.84, 15.02], [-10.67, 5.57, 16.24], [-10.67, 1.81, 16.24], [-8.0, 3.69, 16.24], [-8.0, 7.45, 16.24], [-7.78, 5.57, 16.24], [-8.22, 1.81, 16.24], [-9.45, 7.31, 17.46], [-6.56, 3.55, 17.46], [-9.23, 3.86, 17.67], [-6.78, 0.1, 17.67], [-8.0, 1.83, 18.89], [-8.0, 5.6, 18.89], [-10.67, 7.48, 18.89], [-10.67, 3.72, 18.89], [-10.45, 1.83, 18.89], [-5.56, 5.6, 18.89], [-6.83, 3.61, 20.04], [-9.18, 7.37, 20.06], [-6.52, 0.07, 20.41], [-9.49, 3.84, 20.42], [-10.67, 5.63, 21.56], [-10.63, 1.87, 21.55], [-8.0, 3.73, 21.6], [-8.03, 7.5, 21.6], [-7.89, 5.62, 21.57], [-8.13, 1.86, 21.55], [-9.55, 7.46, 22.64], [-6.45, 3.69, 22.55], [-9.14, 3.79, 23.3], [-6.88, 0.04, 23.27], [-8.05, 1.84, 24.53], [-7.99, 5.65, 24.51], [-10.51, 7.5, 24.16], [-5.43, 3.75, 23.97], [0.01, 1.87, 24.27], [-5.35, 5.64, 24.13], [-6.68, 3.71, 25.19], [-9.15, 7.48, 25.31], [-7.37, 2.0, 46.54], [-7.38, 5.41, 46.54], [-5.86, 7.48, 46.33], [-6.26, 3.71, 46.2], [-4.73, 5.18, 45.96], [-4.73, 2.24, 45.96], [-8.74, 5.62, 44.53], [-8.74, 1.8, 44.52], [-3.49, 5.49, 44.38], [-3.49, 1.93, 44.38], [-7.09, 7.47, 44.49], [-9.93, 3.71, 44.39], [-2.53, 3.71, 44.5], [-3.8, 7.47, 44.83], [-6.94, 3.71, 44.36], [-10.27, 7.47, 44.44], [-4.75, 5.31, 42.86], [-2.05, 5.9, 42.92], [-2.05, 1.52, 42.9], [-4.75, 2.11, 42.85], [-0.7, 3.71, 42.64], [-6.21, 7.47, 42.4], [-6.11, 3.71, 42.46], [-0.67, 7.47, 42.64], [-7.37, 2.14, 42.16], [-10.05, 1.5, 42.15], [-10.05, 5.93, 42.15], [-7.38, 5.28, 42.16], [-3.39, 1.83, 40.6], [-3.39, 5.59, 40.6], [-8.73, 1.83, 40.6], [-8.72, 5.59, 40.6], [-2.04, 3.71, 40.6], [-4.74, 7.47, 40.6], [-7.84, 7.47, 40.6], [-9.61, 3.71, 40.6], [-1.59, 7.46, 40.6], [-5.2, 3.72, 40.6], [-10.05, 1.51, 39.0], [-7.4, 2.15, 39.0], [-7.4, 5.27, 39.0], [-10.05, 5.91, 39.0], [-6.06, 7.47, 38.67], [-0.72, 3.71, 38.67], [-0.72, 7.47, 38.67], [-6.06, 3.71, 38.67], [-2.07, 5.91, 38.34], [-4.71, 5.27, 38.35], [-4.72, 2.15, 38.34], [-2.06, 1.51, 38.35], [-8.73, 5.59, 36.74], [-8.73, 1.83, 36.75], [-3.39, 5.59, 36.75], [-3.39, 1.83, 36.74], [-7.37, 7.47, 36.75], [-10.08, 3.71, 36.75], [-2.51, 3.71, 36.74], [-4.27, 7.47, 36.75], [-6.92, 3.7, 36.75], [-10.53, 7.48, 36.74], [-4.71, 5.27, 35.14], [-2.07, 5.91, 35.15], [-2.06, 1.51, 35.14], [-4.72, 2.15, 35.15], [-0.72, 3.71, 34.82], [-6.06, 7.47, 34.82], [-6.06, 3.71, 34.82], [-0.72, 7.47, 34.82], [-7.4, 2.15, 34.49], [-10.05, 1.51, 34.49], [-10.05, 5.91, 34.49], [-7.4, 5.27, 34.49], [-3.39, 1.83, 32.89], [-3.39, 5.59, 32.89], [-8.73, 1.83, 32.89], [-8.72, 5.59, 32.89], [-2.04, 3.71, 32.89], [-4.74, 7.47, 32.89], [-7.84, 7.47, 32.89], [-9.61, 3.71, 32.89], [-1.59, 7.46, 32.89], [-5.2, 3.72, 32.89], [-10.05, 1.5, 31.33], [-7.38, 2.14, 31.32], [-7.38, 5.28, 31.32], [-10.05, 5.92, 31.33], [-6.2, 7.47, 31.08], [-0.66, 3.71, 30.87], [-0.67, 7.47, 30.86], [-6.13, 3.71, 30.99], [-2.05, 5.88, 30.61], [-4.75, 5.31, 30.61], [-4.75, 2.11, 30.62], [-2.05, 1.53, 30.61], [-8.76, 5.64, 28.93], [-8.76, 1.78, 28.93], [-3.45, 5.48, 29.14], [-3.45, 1.93, 29.14], [-7.13, 7.47, 29.04], [-9.95, 3.71, 29.05], [-2.5, 3.71, 28.99], [-3.74, 7.47, 28.69], [-6.99, 3.71, 29.07], [-10.34, 7.47, 29.05], [-4.72, 5.15, 27.53], [-4.73, 2.26, 27.54], [-5.69, 7.47, 27.21], [-6.21, 3.71, 27.21], [-7.43, 1.89, 26.88], [-7.43, 5.53, 26.89]], "largest_force_eV_per_A": 0.03}, "notes_on_the_results": {"warnings": ["PrAlO₃'s bare levels, and so the dipole, are those of its partly filled plane, and may be far from a real surface's. So may the line-up, where the crystals hardly bond.", "La₂Zr₂O₇'s bare levels, and so the dipole, are those of its partly filled plane, and may be far from a real surface's. So may the line-up, where the crystals hardly bond."]}, "run_times": ["structure search with the learned potential PET-MAD and D3 (250 atoms): 716 s on 16 vCPUs (AMD EPYC).", "r²SCAN+rVV10 potentials and edges of a bulk crystal in our DFT code, 2 runs (10 to 22 atoms): 9 to 10 s each on 16 vCPUs (AMD EPYC).", "HSE06 band edges of a bulk crystal in our DFT code (10 atoms): 59 s on 16 vCPUs (AMD EPYC).", "HSE06 band edges of a bulk crystal in our DFT code (22 atoms): 13 s on 60 vCPUs (AMD EPYC).", "r²SCAN+rVV10 relaxation of a slab in our DFT code, 3 runs (110 to 250 atoms): 76 to 563 s each on 16 vCPUs (AMD EPYC, Intel Xeon).", "r²SCAN+rVV10 single point of a slab in our DFT code, 3 runs (110 to 250 atoms): 70 to 502 s each on 16 vCPUs (AMD EPYC, Intel Xeon)."]}